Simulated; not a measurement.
{"formula": "CsF·2H2O", "space_group": "Pmc2_1", "property": "effective masses", "method": {"name": "r²SCAN+rVV10 without spin–orbit coupling or phonons, as the bare bands' conductivity masses, averaged over each edge's carriers at 300 K", "program": "The DFT code and BoltzTraP2 26.3.1", "known_error": "We have no test on bands as narrow as its holes', whose masses depend strongly on the functional, and whose real carriers often hop as small polarons, while in our tests the electrons' masses of 12 semiconductors were 8% off HSE06's."}, "notes": ["The layers lie in the ac plane.", "A carrier's mass is the harmonic mean over directions.", "The distance to the next band is the least at one k-point, among the states within 0.1 eV of the edge.", "Coordinates of k are in the reciprocal axes of the conventional cell.", "The remaining notes are on the crystal's structure and ground state.", "The gap in r²SCAN+rVV10 is typically 20 to 30% too narrow, by our tests."], "structure": {"cell": {"a": 4.314, "b": 5.827, "c": 8.589}, "sites": [["Cs", "2a", 0, 0.1121, 0], ["O", "2a", 0, 0.332, 0.3135], ["O", "2b", 0.5, 0.2246, 0.6494], ["H", "2b", 0.5, 0.3115, 0.747], ["H", "2b", 0.5, 0.3446, 0.5694], ["H", "4c", 0.1824, 0.4135, 0.3534], ["F", "2b", 0.5, 0.4523, 0.9212]], "relaxed_in": "r²SCAN+rVV10", "starting_structure": "a guess, made by putting other elements into another crystal's structure, and relaxing or resizing it with learned potentials"}, "values": {"electron_mass_mₑ": 0.5, "electron_masses_by_direction_mₑ": {"along a": 0.47, "along c": 0.51, "along b": 0.54}, "electron_mass_within_layers_mₑ": 0.49, "electron_density_of_states_mass_mₑ": 0.5, "effective_density_of_conduction_states_at_300_K_per_cm3": 8.9e+18, "conduction_bottom_at": "Γ", "distance_to_the_next_conduction_band_eV": 1.61, "hole_mass_mₑ": 12, "hole_masses_by_direction_mₑ": {"along c": 6.2, "along a": 20, "along b": 27}, "hole_mass_within_layers_mₑ": 9.5, "hole_density_of_states_mass_mₑ": 11, "effective_density_of_valence_states_at_300_K_per_cm3": 9.3e+20, "valence_top_at": "zone-boundary point k = (0.5, 0.5, 0)", "distance_to_the_next_valence_band_eV": 0.0}, "ground_state": {"method": "r²SCAN+rVV10", "program": "dft", "energy_above_hull_meV_per_atom": 7, "magnetic_order": "none"}, "run_times": {"this_property": ["r²SCAN+rVV10 single point with band energies, 5 runs (16 atoms, 48 k-points): from 7 s (bands at 54 k-points) to 21 s (bands at 320 k-points) on 16 vCPUs (Intel Xeon), summing to 81 s.", "r²SCAN+rVV10 single point with band energies (16 atoms, 48 k-points, bands at 1 k-point): 10 s on 4 vCPUs (Intel Xeon).", "BoltzTraP2, band interpolation and Boltzmann transport (16 atoms, 5 bands, 474 irreducible k-points): 6 s on 4 vCPUs (AMD EPYC).", "Together these used 23 vCPU-minutes."]}}